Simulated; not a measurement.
{"film": "amorphous In–Ga–Zn oxide (In:Ga:Zn = 4:1:1)", "defect": "one added Cl", "series": "Added Cl atoms in amorphous In–Ga–Zn oxide (In:Ga:Zn = 4:1:1), from site to site", "method": "Plane-wave PAW DFT in our DFT code, at the one k-point (¼, ¼, ¼) and at the film's own fixed lattice. r²SCAN found the structures, with the middle of a smooth cutoff at 330 eV in the searches and then at 540 eV. HSE06, DD-PBE0 and HISS are single points at those structures, at 510 eV. DD-PBE0 has 1/ε∞ = 0.257 of exact exchange, by the film's calculated ε∞, and HISS is a double range-separated hybrid. An even number of electrons was relaxed without spin, and then tested for a lower magnetic state in r²SCAN, but not in the hybrids. \"HSE06, relaxed\" is no single point, but has each structure converged again in HSE06. At each charge DFT relaxed starting structures about the site. Where a first round of those gave a form of the wanted sort, with an even number of electrons, a learned potential proposed more. The lowest form of that sort was taken, which needn't be the lowest in the cell. Where hops were searched, it then settled, step by step, into any lower minimum that it reaches with its charge kept, either over less than 0.2 eV or, if that minimum is no hop away, by a way no higher than its lowest hop. The film wasn't annealed about it. Only the ion Cl⁻ was searched, between the film's atoms or in the place of an O that it pushes out. The first starts lay within about 3.5 Å of the chosen O, and were followed wherever they relaxed to. A hop moves the defect by over 1.5 Å, or changes which anions are bonded to each other. It keeps its charge all the way, and in r²SCAN has a barrier back of at least 0.15 eV. Ways on which the charge leaves for a band weren't aimed at, and don't count. A move of under 2.5 Å counts only if the ion both loses a metal and gains one. Changing places with an O was hardly searched. A hop may only cross the void that it's in, and leaving that can take several times as much, so the lowest doesn't show how mobile it is. A hop's barrier is r²SCAN's highest saddle over the start, with no zero-point energy or correction for images. Where it has several, those within 0.1 eV of that one were tested too, and some lower ones, as where its prefactor is large. Its rate adds the waiting time over any of them that lengthens the wait by a quarter or more in some method. An untested one may still be the slowest. A rate is along that one way, and counts no time in any minimum but the start. A hop's end may fall further. A single hop may be undone, so these aren't the activation energies of diffusion. Climbing-image nudged elastic bands (NEBs) ran towards the likeliest neighbouring minima. A saddle was sought at each hump, and any that converged was relaxed down both sides, until saddles, or NEBs with no hump, joined the two ends, or a few rounds had run. The lowest hops found are given, with each sort of end in turn. Rates are from harmonic transition-state theory with quantum modes and no thermal expansion, times Skodje and Truhlar's tunnelling factor for a parabolic barrier. A prefactor is one saddle's rate divided by exp(−barrier/kT), so it includes the zero-point energy, which the barrier leaves out. Every method's rate has r²SCAN's prefactor, in which any other mode within 15 cm⁻¹ of zero counts as 15. The modes are the whole cell's, at the lower cutoff. Structures and charges are r²SCAN's. A way that was still unjoined after a few rounds of NEBs was dropped, unless those put it under every joined hop, in which case more were run. In, Ga and Zn count as bonded to O, F or N within 2.65, 2.35 and 2.5 Å, and to Cl within 0.35 more. Two anions are bonded within 2.1 Å, or 2.3 with Cl. A metal's count of O leaves out an added O₂. Its bond to O is broken or made if it passes that length by 0.15 Å on both sides.", "film's_making": "The film is modelled by 7 cubic, periodic and stoichiometric cells of 174 atoms, with no surface and no hydrogen of their own. A learned potential cooled each from a melt, at 10 K/ps from 1,900 to 700 K, at no pressure. 1 more of this film's cells was dropped for beginning to crystallise. r²SCAN relaxed the cells to zero pressure, though a cube keeps a shear stress of about 1 GPa, and aged them: it put a vacancy (neutral, and +2) or a proton at each O, or a hydride beside each metal atom, relaxed, undid that and relaxed again, and kept any form that was over 0.04 eV lower with no O–O or metal–metal bond. A wider search can still find lower ones. A sputtered or ALD film isn't made so, and its structure may differ.", "known_errors": "At 14 sites of seven such defects in two compositions, r²SCAN's search was repeated with about twice the starts and paths. Two, of F and Cl in an O's place, found lower starts and hadn't ended. Of the others' 14 lowest barriers, eight stayed within 0.05 eV, and six fell, by 3 to 23%, so a lower hop is often missed. Converged again in cells four times as large, in r²SCAN at the lower cutoff, 13 barriers moved by 0.06 eV (root mean square; 4% of their mean), and one of them by about 20%. Another, which moves 26 atoms, didn't converge there. At the same structures, 94 r²SCAN barriers, none of them O₂'s, differed in VASP by 0.05 eV (root mean square; 4% of their mean), and the oxide ion's by 9%. Against the RPA at the same structures, 131 barriers of F, Cl, N₂ and the oxide ion differed by 8% in r²SCAN, 4% in HSE06, 5% in DD-PBE0 and 14% in HISS (root mean squares, over their mean of 1.3 eV). These defects' prefactors weren't tested, and nor was the harmonic approximation.", "lab_check": "We know of no measured barrier or rate that is surely this defect's, so these values are unchecked.", "cell": {"atoms": "In48 Ga12 Zn12 O102", "side_Å": 13.16, "film's_density_g/cm³": 6.37}, "site": "cell 1, site 98, an O that was chosen at random, apart from its cell's others, though its defect then led to a lower form of the cell", "charges": [{"charge": "−1", "start": {"it_is": "a chloride ion", "its_anions": [{"atom": "Cl", "its_metals_(and_how_many_O_each_has)": "Zn at 2.37 Å (4 O), In at 2.57 Å (5 O), In at 2.75 Å (5 O), In at 2.93 Å (5 O)", "Bader_charge_e": -0.67}]}, "search": "42 relaxations at neighbouring places, 40 NEBs and 26 saddles, some of which may be the same", "hops": [{"hop": "Cl moves to another place", "its_move_Å": 2.25, "its_metals": {"kept": "InZn", "lost": "In2", "gained": "Ga"}, "saddles_on_the_way": 3, "film's_change": {"furthest_move": "Cl by 2.25 Å", "move_over_0.5_Å": "1 Cl, 5 O, 3 Zn and 1 In", "bonds_broken": "2 In–O and 3 Zn–O", "bonds_made": "2 In–O and 3 Zn–O"}, "saddle": {"its_unstable_mode_moves_most": "O", "its_anions": [{"atom": "Cl", "its_metals_(and_how_many_O_each_has)": "Zn at 2.31 Å (3 O), In at 2.44 Å (4 O), Ga at 2.59 Å (5 O)", "Bader_charge_e": -0.63}], "moving_O's_metals": "Ga at 1.86 Å (5 O), In at 2.01 Å (6 O)", "atoms_within_3.5_Å_of_the_moving_O_xyz": "O 0.00 0.00 0.00; Ga -0.36 -1.39 -1.18; In -1.62 1.20 0.03; O -1.42 0.03 -2.18; O 1.22 -2.36 -0.48; Zn 2.25 1.17 -1.07; O 2.61 0.62 0.68; O -0.38 2.82 0.92; Cl -0.50 -2.06 2.14; In 1.41 2.08 1.95; In 2.83 -1.52 0.66; O 1.07 2.58 -1.74; O -1.62 -2.86 -0.85; In 0.13 1.21 -3.18; O 0.50 0.79 3.29; O -3.44 -0.28 -0.05; O -2.54 1.16 2.08; O 2.25 0.03 -2.68", "imaginary_wavenumber_cm⁻¹": 46}, "end": {"it_is": "a chloride ion", "its_anions": [{"atom": "Cl", "its_metals_(and_how_many_O_each_has)": "Zn at 2.35 Å (3 O), In at 2.47 Å (4 O), Ga at 2.58 Å (5 O)", "Bader_charge_e": -0.63}]}, "end_over_the_start_eV": {"r²SCAN": 1.73, "HSE06": 1.74, "DD-PBE0": 1.74, "HISS": 1.8, "HSE06, relaxed": 1.76}, "barrier_eV": {"r²SCAN": 1.92, "HSE06": 1.93, "DD-PBE0": 1.94, "HISS": 2.01, "HSE06, relaxed": 1.96}, "barrier's_range_across_methods": {"eV": 0.09, "percent_of_their_mean": 5}, "zero-point_change_eV": 0.01, "rates": {"100 °C": {"prefactor_THz": 2.9, "log10_of_the_rate_per_second": {"r²SCAN": -13.5, "HSE06": -13.7, "DD-PBE0": -13.7, "HISS": -14.7, "HSE06, relaxed": -14.0}, "range_in_decades": 1.3}, "250 °C": {"prefactor_THz": 3.3, "log10_of_the_rate_per_second": {"r²SCAN": -6.0, "HSE06": -6.1, "DD-PBE0": -6.2, "HISS": -6.9, "HSE06, relaxed": -6.4}, "range_in_decades": 0.9}, "400 °C": {"prefactor_THz": 3.5, "log10_of_the_rate_per_second": {"r²SCAN": -1.8, "HSE06": -1.9, "DD-PBE0": -2.0, "HISS": -2.5, "HSE06, relaxed": -2.1}, "range_in_decades": 0.7}}}, {"hop": "Cl moves to another place", "its_move_Å": 3.46, "its_metals": {"kept": "Zn", "lost": "In3", "gained": "In2Zn"}, "saddles_on_the_way": 3, "at_the_highest": "a rearrangement on the way", "film's_change": {"furthest_move": "Cl by 3.46 Å", "move_over_0.5_Å": "1 Cl, 13 O, 3 Zn, 3 In and 1 Ga", "bonds_broken": "5 In–O, 1 Ga–O and 3 Zn–O", "bonds_made": "7 In–O and 3 Zn–O"}, "saddle": {"its_unstable_mode_moves_most": "In", "its_anions": [{"atom": "Cl", "its_metals_(and_how_many_O_each_has)": "Zn at 2.53 Å (4 O), In at 2.63 Å (5 O), In at 2.71 Å (5 O), Zn at 2.72 Å (4 O), In at 2.73 Å (5 O)", "Bader_charge_e": -0.68}], "moving_O's_metals": "In at 2.13 Å (5 O), In at 2.15 Å (5 O), In at 2.41 Å (6 O), In at 2.63 Å (5 O)", "atoms_within_3.5_Å_of_the_moving_O_xyz": "O 0.00 0.00 0.00; In 0.21 2.03 0.60; In -0.65 -1.28 1.60; In 0.41 -1.80 -1.55; In -1.73 0.71 -1.85; O -0.58 -2.82 0.05; O -2.94 0.59 -0.19; O -1.56 -1.33 -2.23; O -0.91 2.58 -1.29; In 2.18 1.01 -1.87; O 1.96 2.40 -0.35; O 1.15 -0.35 -3.00; O 2.18 -2.39 -0.50; O -1.69 2.75 1.31; O -0.02 -0.46 3.47", "imaginary_wavenumber_cm⁻¹": 60}, "end": {"it_is": "a chloride ion", "its_anions": [{"atom": "Cl", "its_metals_(and_how_many_O_each_has)": "Zn at 2.39 Å (4 O), In at 2.55 Å (5 O), Zn at 2.59 Å (3 O), In at 2.68 Å (5 O)", "Bader_charge_e": -0.67}]}, "end_over_the_start_eV": {"r²SCAN": 1.93, "HSE06": 1.94, "DD-PBE0": 1.95, "HISS": 1.95, "HSE06, relaxed": 1.96}, "barrier_eV": {"r²SCAN": 2.42, "HSE06": 2.49, "DD-PBE0": 2.5, "HISS": 2.62, "HSE06, relaxed": 2.5}, "barrier's_range_across_methods": {"eV": 0.19, "percent_of_their_mean": 8}, "zero-point_change_eV": 0.0, "rates": {"100 °C": {"prefactor_THz": 1.5, "log10_of_the_rate_per_second": {"r²SCAN": -20.5, "HSE06": -21.4, "DD-PBE0": -21.6, "HISS": -23.1, "HSE06, relaxed": -21.6}, "range_in_decades": 2.6}, "250 °C": {"prefactor_THz": 1.6, "log10_of_the_rate_per_second": {"r²SCAN": -11.1, "HSE06": -11.8, "DD-PBE0": -11.9, "HISS": -13.0, "HSE06, relaxed": -11.9}, "range_in_decades": 1.9}, "400 °C": {"prefactor_THz": 1.6, "log10_of_the_rate_per_second": {"r²SCAN": -5.9, "HSE06": -6.4, "DD-PBE0": -6.5, "HISS": -7.4, "HSE06, relaxed": -6.5}, "range_in_decades": 1.4}}, "notes": ["Much of the cell rearranges on the way, so its barrier and prefactor may depend strongly on the cell's size."]}], "barriers_of_the_other_hops_that_were_found,_in_r²SCAN_at_the_lower_cutoff_eV": [2.57], "notes": ["While its hops were searched, it settled 0.23 eV under the first search's lowest form, in r²SCAN, and they start from there."]}], "note_on_the_runs": "A run of rough relaxations has up to four, with the time of all and the steps of the longest.", "run_times": ["rough r²SCAN relaxations of a search, in our DFT code, 12 runs (175 atoms): 261 to 2,803 s each on 4 vCPUs (AMD EPYC, Intel Xeon).", "rough r²SCAN bands, with their saddles and descents, in our DFT code, 40 runs (175 atoms): 273 to 11,083 s each on 4 vCPUs (AMD EPYC, Intel Xeon).", "r²SCAN saddle search and single point, in our DFT code, 2 runs (175 atoms): 245 to 393 s each on 8 vCPUs (AMD EPYC, Intel Xeon).", "single points in HSE06, DD-PBE0, HISS, with the search for lower states, in our DFT code, 4 runs (175 atoms): 44 to 82 s each on one H100.", "HSE06 saddle search and single point, in our DFT code, 2 runs (175 atoms): 33 to 38 s each on one H100.", "r²SCAN relaxation and single point, in our DFT code, 2 runs (175 atoms): 199 to 633 s each on 8 vCPUs (AMD EPYC, Intel Xeon).", "HSE06 relaxation and single point, in our DFT code, 2 runs (175 atoms): 23 to 29 s each on one H100.", "the whole cell's rough r²SCAN force constants, by finite differences, in our DFT code, 3 runs (175 atoms): 229 to 244 s each on one H100."]}